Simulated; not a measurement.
{"material": "rock-salt ZnO with 8 Be for Zn in 16 formula units, with its cations in a quasi-random order, stress-free", "wanted": "its permittivity, soft modes and gap, as a capacitor's dielectric", "method": "Plane-wave PAW PBEsol in VASP 6.6.1, at 600 eV, in a periodic cell of Zn₈Be₈O₁₆, after a search with the learned potential PET-MAD.", "no_result": "In the search with the learned potential it turned into another structure from every start, so DFT didn't relax it.", "run_times": ["a search with the learned potential PET-MAD, 2 runs (32 atoms): 120 to 319 s each on 16 vCPUs (AMD EPYC, Intel Xeon).", "a search with the learned potential PET-MAD (32 atoms): 240 s on 32 vCPUs (Intel Xeon)."]}